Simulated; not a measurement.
{"material": "P-6m2 InSe(0001) on P2₁/m V₂O₅(001)", "family": "junctions of semiconductors and insulators", "design": {"substrate": "V2O5", "film": "InSe P-6m2", "fit": 1}, "method": "One abrupt interface between two stoichiometric slabs in vacuum, at 0 K, with the film strained to the substrate. Indices are on the axes of each space group's standard setting. Each crystal was relaxed beforehand in r²SCAN+rVV10 in VASP. The learned potential PET-MAD ranked its faces and endings, and with D3 chose the arrangement, and but for magnetic metals and some other magnets set the film's thinning and inner displacements and each slab's far face, which DFT holds as they are. r²SCAN+rVV10 in our DFT code (PAW, 480 eV, dipole correction) relaxed up to 6 Å on each side of the interface, and the same atoms of each slab alone, for up to three pairs of endings. The values are those of the pair with the highest work of separation less the cost of its two cuts, which is the potential's less what the bare slabs gain in DFT. Band edges are those of the unstrained bulk crystals in HSE06, plus any spin–orbit shift from r²SCAN in VASP, lined up by the atoms' potentials in each slab's middle, and followed to the interface along any field there.", "check_against_measurements": {"summary": "The valence offsets were compared with published measurements on 103 pairs, whatever face was measured, and the conduction offsets on 40, many of them derived from measured gaps. They were 0.91 and 0.93 eV off (root mean square). Half of the valence offsets were within 0.38 eV, but 19 missed by over 1 eV, and the worst by 3.9 eV. Sorted afterwards, those with a face that is said to be made neutral by a partly filled plane, or with a warning of a field, did no better than predicting no change, and those with a gap of over 6 eV were about 1.2 eV off. The work and the dipole are unchecked. About a fifth of the library was added after this comparison: most of its magnets, ordered alloys and semimetals, every crystal of over 24 atoms, and those with Pr, Nd or a noble gas.", "properties": {"valence offset": {"bar": "missed, with a mean error in a change of 0.92 eV, against a bar of 0.35 and 1.76 for predicting no change", "least_change_taken_as_resolved": "0.95 eV"}, "conduction offset": {"bar": "missed, with a mean error in a change of 0.70 eV, against a bar of 0.35 and 1.42 for predicting no change", "least_change_taken_as_resolved": "0.95 eV"}}}, "warnings": ["Nothing tests how far the two crystals would react in time, or whether this interface could be grown. Other faces, endings or oxygen contents can give very different values."], "caution": "Some of these results are doubtful; see the notes after them.", "substrate": {"formula": "V2O5", "space_group": "P2_1/m", "lattice_lengths_A": [6.248, 3.549, 6.996], "face": "(001)", "cells_in_the_ending": 1, "outer_planes_before_relaxing": "O, VO at 1.5 Å, O₂ at 2.2 Å, V at 2.8 Å", "on_the_relaxed_bare_face": "each element's outermost atom lies at a depth of 0.0 Å for O and 1.5 Å for V", "hse06_gap_eV": 2.83, "r2scan_rvv10_gap_without_spin_orbit_coupling_eV": 1.75, "spin_orbit_coupling_included": false, "bare_ionisation_energy_eV": 9.77, "bare_electron_affinity_eV": 6.94}, "film": {"formula": "InSe", "space_group": "P-6m2", "lattice_lengths_A": [4.026, 4.026, 16.891], "face": "(0001)", "cells_in_the_ending": 1, "outer_planes_before_relaxing": "Se, In at 1.3 Å", "on_the_relaxed_bare_face": "each element's outermost atom lies at a depth of 0.0 Å for Se and 1.2 Å for In", "note": "The lattice lengths are the unstrained crystal's, and the bare levels the strained film's.", "hse06_gap_eV": 1.1, "r2scan_rvv10_gap_without_spin_orbit_coupling_eV": 0.79, "spin_orbit_coupling_included": true, "bare_ionisation_energy_eV": 5.71, "bare_electron_affinity_eV": 4.61}, "fit": "3 cells of InSe(0001) on 2 of V₂O₅(001), with [1-100] along [010], in 44.4 Å² and 132 atoms; the film is strained by +3.5% and +1.8% in the plane and −1.7% along its normal", "values": {"valence_offset_eV": 2.18, "conduction_offset_eV": 0.45, "work_of_separation_J_per_m2": 0.24, "shortest_distance_across_A": 2.99, "interface_dipole_eV": -1.88, "alignment": "staggered (type II), with the lower conduction edge in V₂O₅ and the higher valence edge in InSe"}, "standard_errors": {"valence_offset_eV": 0.2, "conduction_offset_eV": 0.2, "interface_dipole_eV": 0.2}, "definitions": {"valence_offset_eV": "The film's valence edge less the substrate's.", "conduction_offset_eV": "The film's conduction edge less the substrate's.", "work_of_separation_J_per_m2": "The energy to part the interface into two relaxed slabs, with the film still strained.", "shortest_distance_across_A": "The shortest distance between an atom of the substrate and one of the film.", "interface_dipole_eV": "How far joining raises the film's levels against the substrate's, from where a common vacuum level puts them.", "standard_errors": "Rough allowances for tied endings, a field in a slab, charge in r²SCAN's bands or a semimetal's gap on the k-mesh. They aren't statistical, and leave out the method's own error."}, "search": ["the learned potential PET-MAD, with D3's dispersion, relaxed 32 placings, and has a work of separation of 0.35 J/m² for this one", "V₂O₅ ends, before relaxing and in one cell of its face, in O, VO at 1.5 Å, O₂ at 2.2 Å, V at 2.8 Å", "InSe ends, before relaxing and in one cell of its face, in Se, In at 1.3 Å"], "other_endings": [], "bonding": "shortest distance across 2.99 Å (Se–O, the film's atom first); contacts within 1.17 times their covalent radii and 0.7 Å of both atoms' shortest: none", "structure": {"cell_A": [[-7.098, 0.0, 0.0], [-3.549, -6.248, 0.0], [0.0, 0.0, 67.2]], "symbols": "O O V O O V O O V O O V O O O O V O O V O O V O O V O O O O V O O V O O V O O V O O O O V O O V O O V O O V O O O O V O O V O O V O O V O O O O V O O V O O V O O V O O Se In In Se Se In In Se Se In In Se Se In In Se Se In In Se Se In In Se Se In In Se Se In In Se Se In In Se Se In In Se Se In In Se Se In In Se", "substrate_atoms": 84, "positions_from_the_learned_potential_A": [[-4.43, -4.37, 6.96], [-4.44, -0.36, 8.34], [-4.43, -4.76, 8.47], [-6.21, -4.74, 9.08], [-4.44, -2.87, 9.21], [-4.44, -1.34, 9.76], [-6.21, -1.04, 10.22], [-4.44, -5.43, 10.71], [-6.21, -5.11, 11.15], [-6.21, -3.58, 11.68], [-4.44, -1.72, 11.85], [-6.21, -1.68, 12.46], [-6.21, -6.1, 12.58], [-4.44, -4.3, 13.95], [-6.21, -2.1, 13.96], [-4.44, -0.3, 15.33], [-4.44, -4.69, 15.48], [-6.21, -4.69, 16.08], [-4.44, -2.82, 16.23], [-4.44, -1.27, 16.76], [-6.21, -0.96, 17.24], [-4.44, -5.4, 17.68], [-6.21, -5.09, 18.15], [-6.21, -3.54, 18.68], [-4.44, -1.67, 18.83], [-6.21, -1.67, 19.43], [-6.21, -6.06, 19.58], [-4.44, -4.26, 20.95], [-6.21, -2.06, 20.96], [-4.44, -0.24, 22.34], [-4.44, -4.63, 22.46], [-6.21, -4.62, 23.08], [-4.44, -2.75, 23.23], [-4.44, -1.21, 23.76], [-6.21, -0.91, 24.23], [-4.44, -5.28, 24.71], [-6.21, -4.98, 25.13], [-6.22, -3.46, 25.69], [-4.44, -1.59, 25.87], [-6.22, -1.52, 26.42], [-6.2, -5.95, 26.59], [-6.33, -1.97, 27.92], [-7.98, -4.37, 6.96], [-0.89, -0.36, 8.34], [-7.98, -4.76, 8.47], [-9.76, -4.74, 9.08], [-7.99, -2.87, 9.21], [-0.89, -1.34, 9.76], [-2.66, -1.04, 10.22], [-7.99, -5.43, 10.71], [-9.76, -5.11, 11.15], [-2.66, -3.58, 11.68], [-7.99, -1.72, 11.85], [-2.66, -1.68, 12.46], [-9.76, -6.1, 12.58], [-7.99, -4.3, 13.95], [-2.66, -2.1, 13.96], [-0.89, -0.3, 15.33], [-7.99, -4.69, 15.48], [-9.76, -4.69, 16.08], [-7.99, -2.82, 16.23], [-0.89, -1.27, 16.76], [-2.66, -0.96, 17.24], [-7.99, -5.4, 17.68], [-9.76, -5.09, 18.15], [-2.66, -3.54, 18.68], [-7.99, -1.67, 18.83], [-2.66, -1.67, 19.43], [-9.76, -6.06, 19.58], [-7.99, -4.26, 20.95], [-2.66, -2.06, 20.96], [-0.89, -0.23, 22.34], [-7.99, -4.64, 22.46], [-2.66, -4.62, 23.08], [-7.99, -2.75, 23.22], [-0.89, -1.22, 23.75], [-2.67, -0.9, 24.23], [-7.99, -5.3, 24.71], [-9.76, -4.97, 25.13], [-2.66, -3.46, 25.69], [-7.99, -1.57, 25.79], [-2.65, -1.52, 26.42], [-9.77, -5.95, 26.59], [-2.54, -1.97, 27.93], [-3.26, -0.13, 60.24], [-5.64, -4.29, 59.02], [-5.65, -4.29, 56.22], [-3.27, -0.12, 55.01], [-0.89, -0.13, 51.92], [-3.27, -0.13, 50.71], [-3.27, -0.13, 47.92], [-0.89, -0.13, 46.71], [-3.27, -0.13, 43.62], [-5.65, -4.29, 42.41], [-5.65, -4.29, 39.62], [-3.27, -0.12, 38.41], [-0.89, -0.13, 35.32], [-3.27, -0.12, 34.1], [-3.24, -0.1, 31.3], [-0.88, -0.1, 30.1], [-3.26, -4.3, 60.24], [-2.09, -2.21, 59.02], [-2.1, -2.21, 56.22], [-3.27, -4.29, 55.01], [-7.99, -4.29, 51.92], [-3.27, -4.29, 50.71], [-3.27, -4.29, 47.92], [-7.99, -4.29, 46.71], [-3.27, -4.29, 43.62], [-2.1, -2.21, 42.41], [-2.1, -2.21, 39.62], [-3.27, -4.29, 38.41], [-7.99, -4.29, 35.32], [-3.27, -4.3, 34.11], [-3.23, -4.32, 31.32], [-7.98, -4.31, 30.09], [-6.81, -2.21, 60.24], [-5.64, -0.13, 59.02], [-5.65, -0.12, 56.22], [-6.82, -2.21, 55.01], [-4.44, -2.21, 51.92], [-6.82, -2.21, 50.71], [-6.82, -2.21, 47.92], [-4.44, -2.21, 46.71], [-6.82, -2.21, 43.62], [-5.65, -0.13, 42.41], [-5.65, -0.12, 39.62], [-6.82, -2.21, 38.41], [-4.44, -2.21, 35.32], [-6.83, -2.21, 34.08], [-6.85, -2.21, 31.26], [-4.42, -2.22, 30.24]], "relaxed_positions_A": [[-4.43, -4.37, 6.96], [-4.44, -0.36, 8.34], [-4.43, -4.76, 8.47], [-6.21, -4.74, 9.08], [-4.44, -2.87, 9.21], [-4.44, -1.34, 9.76], [-6.21, -1.04, 10.22], [-4.44, -5.43, 10.71], [-6.21, -5.11, 11.15], [-6.21, -3.58, 11.68], [-4.44, -1.72, 11.85], [-6.21, -1.68, 12.46], [-6.21, -6.1, 12.58], [-4.44, -4.3, 13.95], [-6.21, -2.1, 13.96], [-4.44, -0.3, 15.33], [-4.44, -4.69, 15.48], [-6.21, -4.69, 16.08], [-4.44, -2.82, 16.23], [-4.44, -1.27, 16.76], [-6.21, -0.96, 17.24], [-4.44, -5.4, 17.68], [-6.21, -5.09, 18.15], [-6.21, -3.54, 18.68], [-4.44, -1.67, 18.83], [-6.21, -1.67, 19.43], [-6.21, -6.06, 19.58], [-4.44, -4.26, 20.95], [-6.21, -2.06, 20.96], [-4.44, -0.24, 22.34], [-4.44, -4.62, 22.47], [-6.21, -4.62, 23.07], [-4.44, -2.75, 23.23], [-4.44, -1.21, 23.76], [-6.21, -0.9, 24.24], [-4.44, -5.31, 24.69], [-6.21, -5.0, 25.14], [-6.21, -3.47, 25.69], [-4.44, -1.6, 25.87], [-6.22, -1.57, 26.42], [-6.2, -5.97, 26.58], [-6.33, -2.0, 27.93], [-7.98, -4.37, 6.96], [-0.89, -0.36, 8.34], [-7.98, -4.76, 8.47], [-9.76, -4.74, 9.08], [-7.99, -2.87, 9.21], [-0.89, -1.34, 9.76], [-2.66, -1.04, 10.22], [-7.99, -5.43, 10.71], [-9.76, -5.11, 11.15], [-2.66, -3.58, 11.68], [-7.99, -1.72, 11.85], [-2.66, -1.68, 12.46], [-9.76, -6.1, 12.58], [-7.99, -4.3, 13.95], [-2.66, -2.1, 13.96], [-0.89, -0.3, 15.33], [-7.99, -4.69, 15.48], [-9.76, -4.69, 16.08], [-7.99, -2.82, 16.23], [-0.89, -1.27, 16.76], [-2.66, -0.96, 17.24], [-7.99, -5.4, 17.68], [-9.76, -5.09, 18.15], [-2.66, -3.54, 18.68], [-7.99, -1.67, 18.83], [-2.66, -1.67, 19.43], [-9.76, -6.06, 19.58], [-7.99, -4.26, 20.95], [-2.66, -2.06, 20.96], [-0.89, -0.23, 22.34], [-7.99, -4.63, 22.46], [-2.66, -4.62, 23.07], [-7.99, -2.75, 23.22], [-0.89, -1.21, 23.75], [-2.67, -0.9, 24.24], [-7.99, -5.32, 24.69], [-9.76, -5.0, 25.14], [-2.66, -3.47, 25.69], [-7.99, -1.59, 25.8], [-2.65, -1.57, 26.42], [-9.77, -5.97, 26.58], [-2.54, -2.0, 27.93], [-3.26, -0.13, 60.24], [-5.64, -4.29, 59.02], [-5.64, -4.29, 56.22], [-3.26, -0.12, 55.01], [-0.89, -0.13, 51.92], [-3.27, -0.13, 50.71], [-3.27, -0.12, 47.91], [-0.89, -0.12, 46.71], [-3.26, -0.13, 43.62], [-5.64, -4.29, 42.41], [-5.64, -4.29, 39.61], [-3.26, -0.12, 38.4], [-0.89, -0.13, 35.31], [-3.26, -0.12, 34.11], [-3.24, -0.1, 31.32], [-0.88, -0.1, 30.1], [-3.26, -4.29, 60.24], [-2.09, -2.21, 59.02], [-2.09, -2.2, 56.22], [-3.26, -4.29, 55.01], [-7.99, -4.29, 51.92], [-3.27, -4.29, 50.71], [-3.27, -4.29, 47.91], [-7.99, -4.29, 46.71], [-3.26, -4.29, 43.62], [-2.09, -2.21, 42.41], [-2.09, -2.2, 39.61], [-3.26, -4.29, 38.4], [-7.99, -4.29, 35.31], [-3.26, -4.3, 34.11], [-3.23, -4.32, 31.33], [-7.98, -4.31, 30.08], [-6.81, -2.21, 60.24], [-5.64, -0.13, 59.02], [-5.64, -0.12, 56.22], [-6.81, -2.2, 55.01], [-4.44, -2.21, 51.92], [-6.82, -2.21, 50.71], [-6.82, -2.21, 47.91], [-4.44, -2.21, 46.71], [-6.81, -2.21, 43.62], [-5.64, -0.13, 42.41], [-5.64, -0.12, 39.61], [-6.81, -2.2, 38.4], [-4.44, -2.21, 35.31], [-6.83, -2.21, 34.09], [-6.85, -2.21, 31.28], [-4.42, -2.21, 30.24]], "largest_force_eV_per_A": 0.047}, "notes_on_the_results": {"warnings": ["In r²SCAN's narrower gaps the two crystals' bands overlap, so charge that passes between them may make the offsets too small."]}, "run_times": ["structure search with the learned potential PET-MAD and D3 (132 atoms): 250 s on 16 vCPUs (AMD EPYC).", "r²SCAN+rVV10 potentials and edges of a bulk crystal in our DFT code, 2 runs (8 to 14 atoms): 6 to 7 s each on 16 vCPUs (AMD EPYC).", "HSE06 band edges of a bulk crystal in our DFT code, 2 runs (8 to 14 atoms): 10 to 11 s each on 16 vCPUs (AMD EPYC).", "r²SCAN+rVV10 relaxation of a slab in our DFT code, 3 runs (48 to 132 atoms): 74 to 558 s each on 16 vCPUs (AMD EPYC, Intel Xeon).", "r²SCAN+rVV10 single point of a slab in our DFT code, 3 runs (48 to 132 atoms): 49 to 211 s each on 16 vCPUs (AMD EPYC, Intel Xeon)."]}